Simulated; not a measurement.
{"property": "segregation of a dopant, solute or vacancy to a planar fault", "host": "GaN", "host_structure": "wurtzite", "fault": "extrinsic stacking fault on (0 0 0 1)", "guest": "Sn on a site of N, at a charge of −1", "series": ["Guests on sites of N at the extrinsic stacking fault on (0 0 0 1) in wurtzite GaN"], "definition": "A segregation energy is that of the cell with the guest at a site, less that with it at the reference, 13.9 Å from the fault's middle. A negative one means that the fault binds the guest. The cell has a uniform background of opposite charge, and no free carriers. The record is for this charge alone, which needn't be the stable one. The fault is polar: in r²SCAN an electron's potential energy steps by −0.287 eV across it, as the height rises towards the cation face. So a negative guest lies 0.287 eV higher anywhere below the fault, until free carriers screen the step. Its energies are shifted to count from the crystal on the other side, with the repeated cell's own field taken out. Every method takes r²SCAN's step, so they agree more than they otherwise would.", "method": "r²SCAN, with plane waves and PAW, in a fixed periodic cell of 264 sites, in which the faults lie 29 Å apart and the guest 11.0 Å from its images. The learned potential PET-MAD, which knows no charge, relaxed 24 starts, with the guest or its neighbours pushed off each site. r²SCAN relaxed every atom, from each ideal site, shaken and without symmetry. The plane waves faded out smoothly about a cutoff of 510 eV, with Gaussian smearing of 0.01 eV, and energies are taken to zero width. The k-mesh was 2×2×1, shifted off Γ. The DFT code's search for lower electronic states ran on each final structure, and included magnetic ones. HSE06 and PBEsol repeated the main sites as single points on r²SCAN's structures, at 480 and 480 eV. The structures were scaled by 1.000 for PBEsol, which brings the pure host to that functional's own volume. There is no spin–orbit coupling, and no vibration or temperature. Neighbours are listed out to 2.37 Å, or to 1.22 times the nearest one's distance if that is more.", "known_errors": "No segregation energy has been checked against a measurement. Wider or longer cells moved ten guests' energies by 0.003 eV (3%) on average, and at most by 0.019. A search with about three times the starts, and harder shakes, changed one of 32 cases drawn at random by over 0.01 eV: an interstitial H, by 0.08. None of those guests had a lone pair.", "segregation_energy_on_the_site_nearest_the_fault's_middle_eV": {"r2SCAN": -0.039, "HSE06": -0.07, "PBEsol": -0.007}, "agreement": "A method is within 0.01 of zero, so the sign is unsure. They span 0.063, or 163% of their mean size.", "sites": [{"height_ang": 0.98, "segregation_energy_eV": {"r2SCAN": -0.039, "HSE06": -0.07, "PBEsol": -0.007}, "r2SCAN": {"without_the_guest": {"stacking": "cubic", "neighbours_ang": "3 Ga at 1.947, 1 Ga at 1.953", "bader_charge_e": -1.66}, "neighbours_ang": "3 Ga at 2.326, 1 Ga at 2.335", "move_off_the_site_ang": 0.0, "bader_charge_e": -0.54, "gap_on_a_mesh_that_misses_the_band_edges_eV": 1.2}}, {"height_ang": -1.62, "segregation_energy_eV": {"r2SCAN": 0.039, "HSE06": 0.016, "PBEsol": 0.065}, "r2SCAN": {"without_the_guest": {"stacking": "cubic", "neighbours_ang": "3 Ga at 1.947, 1 Ga at 1.954", "bader_charge_e": -1.66}, "neighbours_ang": "3 Ga at 2.327, 1 Ga at 2.339", "move_off_the_site_ang": 0.02, "bader_charge_e": -0.54, "gap_on_a_mesh_that_misses_the_band_edges_eV": 1.09}}, {"height_ang": 3.57, "segregation_energy_eV": {"r2SCAN": -0.037}, "r2SCAN": {"without_the_guest": {"stacking": "cubic", "neighbours_ang": "3 Ga at 1.948, 1 Ga at 1.953", "bader_charge_e": -1.66}, "neighbours_ang": "4 Ga at 2.329", "move_off_the_site_ang": 0.04, "bader_charge_e": -0.58, "gap_on_a_mesh_that_misses_the_band_edges_eV": 1.25}}, {"height_ang": -4.21, "segregation_energy_eV": {"r2SCAN": 0.166}, "r2SCAN": {"without_the_guest": {"stacking": "hexagonal", "neighbours_ang": "3 Ga at 1.946, 1 Ga at 1.952", "bader_charge_e": -1.66}, "neighbours_ang": "3 Ga at 2.328, 1 Ga at 2.343", "move_off_the_site_ang": 0.01, "bader_charge_e": -0.56, "gap_on_a_mesh_that_misses_the_band_edges_eV": 0.99}}, {"height_ang": -11.99, "segregation_energy_eV": {"r2SCAN": 0.288}, "r2SCAN": {"without_the_guest": {"stacking": "hexagonal", "neighbours_ang": "4 Ga at 1.948", "bader_charge_e": -1.67}, "neighbours_ang": "3 Ga at 2.331, 1 Ga at 2.336", "move_off_the_site_ang": 0.04, "bader_charge_e": -0.59, "gap_on_a_mesh_that_misses_the_band_edges_eV": 0.98}}, {"height_ang": 13.94, "role": "the reference", "stands_at_eV": 0.0, "r2SCAN": {"without_the_guest": {"stacking": "hexagonal", "neighbours_ang": "4 Ga at 1.948", "bader_charge_e": -1.67}, "neighbours_ang": "3 Ga at 2.331, 1 Ga at 2.336", "move_off_the_site_ang": 0.04, "bader_charge_e": -0.59, "gap_on_a_mesh_that_misses_the_band_edges_eV": 1.02}}], "clean_fault_r2SCAN": {"energy_mJ_per_m2": 78.7, "expansion_along_the_normal_ang": 0.013, "volume_for_each_site_ang3": 11.38}, "perfect_crystal_r2SCAN": {"space_group": "P6_3mc (186)", "unstrained_cell_to_which_the_indices_refer": {"a_ang": 3.184, "b_ang": 3.184, "c_ang": 5.184, "alpha": 90.0, "beta": 90.0, "gamma": 120.0}, "bulk_modulus_at_fixed_shape_and_sites_GPa": 197, "unstrained_gap_eV": 2.37}, "structures_r2SCAN": {"about": "The atoms are those nearest the guest, in Å from it, with z along the fault's normal.", "cell_ang": [[9.551, -5.514, 0.0], [0.0, 11.029, 0.0], [0.0, 0.0, 28.526]], "at_a_height_of_0.98_ang": ["Sn 0.000 0.000 0.000", "Ga 1.896 1.094 0.784", "Ga -0.001 -2.189 0.785", "Ga -1.896 1.094 0.785", "Ga 0.000 0.000 -2.335", "N -1.676 2.878 0.009", "N 1.676 2.879 0.009", "N 3.331 0.012 0.009", "N 1.654 -2.891 0.009", "N -3.331 0.012 0.009", "N -1.655 -2.891 0.009", "N 0.000 1.925 -2.737", "N -1.668 -0.963 -2.737", "N 1.667 -0.963 -2.737", "N 1.676 0.967 2.750", "N -1.677 0.967 2.749", "N 0.000 -1.936 2.750"], "at_the_reference": ["Sn 0.000 0.000 0.000", "Ga -1.888 1.089 0.828", "Ga -0.001 -2.179 0.828", "Ga 1.887 1.090 0.828", "Ga 0.000 0.000 -2.336", "Ga 0.000 0.000 3.204", "N 1.683 2.872 0.048", "N 3.328 0.022 0.048", "N 1.645 -2.894 0.048", "N -1.683 2.871 0.048", "N -1.673 0.965 -2.713", "N 0.000 -1.931 -2.713", "N 1.672 0.965 -2.713", "N -1.646 -2.894 0.048", "N -3.330 0.021 0.048", "N -1.673 0.965 2.778", "N 0.000 -1.931 2.779", "N 1.672 0.965 2.779"]}, "run_times": ["r²SCAN relaxation of the perfect crystal, in the DFT code (4 atoms): 12 s on 8 vCPUs (AMD EPYC).", "r²SCAN relaxation of a fault, with single points of it and of the perfect crystal, in the DFT code, 2 runs (22 to 42 atoms): 70 to 102 s each on 16 vCPUs (AMD EPYC).", "a search of a guest's sites and forms on the learned potential PET-MAD (264 atoms): 201 s on 16 vCPUs (Intel Xeon).", "r²SCAN runs of the wide cell without a guest, in the DFT code, 2 runs (264 atoms): 30 to 280 s each on 16 vCPUs (AMD EPYC).", "r²SCAN relaxation and single point of a guest at one site, in the DFT code, 6 runs (264 atoms): 451 to 1,677 s each on 16 vCPUs (AMD EPYC, Intel Xeon).", "HSE06 single points on r²SCAN's structures, in the DFT code (264 atoms): 7,743 s on 32 vCPUs (Intel Xeon).", "PBEsol search for the perfect crystal's volume, in the DFT code (4 atoms): 4 s on 8 vCPUs (AMD EPYC).", "PBEsol single points on r²SCAN's structures, in the DFT code, 3 runs (264 atoms): 363 to 395 s each on 16 vCPUs (AMD EPYC, Intel Xeon)."]}